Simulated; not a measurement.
{"property": "the binding of an adsorbed atom to a step, and its effect on the step's energy", "crystal": "fcc Cu", "terrace": "(111)", "step": "the B step (close-packed, with a triangular microfacet)", "guest": "H", "series": ["Adsorbed atoms at the B step (close-packed, with a triangular microfacet) on Cu(111), by the guest", "H adsorbed at steps, by the surface and its step"], "method": "Plane-wave PAW DFT in VASP 6.6.1, in r²SCAN+rVV10, PBEsol and RPBE, with the datasets H and Cu (made for PBE), a cutoff of 400 eV and 0.3 eV of first-order Methfessel–Paxton smearing, from which the energies are extrapolated to none. In rVV10, b is 11.95. PBEsol relaxed the atoms, keeping their symmetry, until no force passed 0.020 eV/Å, with rough real-space projectors and 8 k-points in the whole zone. Each method's energy is a single point on that structure, stretched to the method's own bulk lattice, on 40 k-points in PBEsol and as dense a mesh in the others. The runs have no spin. There is no spin–orbit, zero-point or thermal term. No reconstruction was tried, though some real faces and edges have one. The slab is a (332) vicinal face of 81 atoms, about 5 layers thick with its lowest 39 atoms held, whose terraces are 11.7 Å wide. It has one guest in each 7.6 Å along the steps. The k-mesh is about 1.4 times as dense each way as our usual one. All sites share that cell and k-mesh, and the single points have a dipole correction.", "definitions": "The guest was relaxed from 4 hollow, bridge and top sites in the terrace's middle, and from 7 at the step: the hollows beside its edge or its foot, which is the lower terrace's first bare row, and the edge's bridges and tops. Of those starts, 1 was stopped after at most 15 steps, while still moving and over 0.5 eV above the lowest at the same place. Starts that ended alike are listed once, and one that slid to a repeat of a terrace's site nearer to a step is left out, though it can lie lower. Up to three sites at each place, within 0.15 eV of its lowest, then had each method's single point. No vibrations were calculated, so some sites may be saddles. Sites under the surface, at kinks or in place of a host's atom weren't tried, and may lie lower. The binding is the lowest energy in the terrace's middle less the lowest at the step, so a positive one means that the guest gathers at steps. The ratio of occupancies is the Boltzmann factor of that alone, for dilute guests in equilibrium. The change in the step's energy is for moving one guest from the terraces to each 7.6 Å of step. Distances are PBEsol's, with the edge and the terrace's plane taken at the unrelaxed sites, and neighbours' coordinates are along the step, across it towards the lower terrace, and up from the terrace. A change in the work function is from the clean slab's, is converged only to about 0.04 eV, and is left out where a run's density hadn't settled enough for that.", "known_errors": "This method missed our check against 30 observations of whether a guest gathers at steps, which asked it to beat always guessing steps. The sign of r²SCAN+rVV10's binding was right in 27 of the 29 that it was run on, and PBEsol's and RPBE's in 28 of 30, exactly as many as by that guess. Every wrong sign was that of a binding within about 0.06 eV of zero, and r²SCAN+rVV10's for Fe in Pt compared unlike magnetic states. The test is weak: only two of the observed guests stay on terraces, several were seen as rows and not as single atoms, and it doesn't test the binding's size. Those counts are for our usual k-mesh. On a denser one, r²SCAN+rVV10's binding of S on Cu(100) goes from just under zero to 0.02 eV, which makes that sign wrong too. The cell's size is the largest numerical error that we found. In PBEsol tests of guests on Cu, Mo and Ru, terraces about 1.5 times as wide moved the binding by 0.01 to 0.12 eV, which is 5 to 40% of those over 0.1 eV. From five to seven layers, that of Cu in Mo ranged from 0.30 to 0.35 eV. From five to eight, that of In in Cu fell from 0.13 to 0.09 eV, though on a denser k-mesh only from 0.11 to 0.10. Denser meshes moved four guests' bindings by at most 0.02 eV (17%), but that of S on a thinner slab of Cu(100) from 0.03 to 0.06 eV. For 40 guests on Cu and Ag that we chose for their sensitivity to the mesh, one 1.4 times as dense each way as our usual one moved the bindings by a median of 0.03 eV and by at most 0.05 eV, and those over 0.1 eV by 4 to 30%. On Al, a mesh 1.7 times as dense each way as our usual one moved them by up to 0.05 eV, which took that of Ag from 0.25 to 0.20 eV (20%). Relaxing in each method moved those of In and O on Cu, which have no spin, by under 0.01 eV (5%). In r²SCAN+rVV10 it lowered that of Mo in Cu, whose moment differs between methods, by 0.03 eV (19%). Randomly moved starts found no lower site in four cases.", "binding_to_the_step_eV": {"r²SCAN+rVV10": 0.06, "PBEsol": 0.05, "RPBE": 0.04}, "agreement": "Its sign is too close to tell in at least one method, which is within 0.05 eV of zero.", "lowest_at_the_step": {"r²SCAN+rVV10": "site 5", "PBEsol": "site 5", "RPBE": "site 5"}, "check_of_the_k_mesh": "On the relaxations' mesh, which is about 2.1 times as coarse each way, PBEsol's binding changes by -54 meV (108%), and its energies relative to the terrace by up to 56 meV.", "log10_of_the_ratio_of_the_best_step_site's_occupancy_to_the_best_terrace_site's": {"25 °C": {"r²SCAN+rVV10": 1.0, "PBEsol": 0.9, "RPBE": 0.7}, "200 °C": {"r²SCAN+rVV10": 0.7, "PBEsol": 0.5, "RPBE": 0.5}, "400 °C": {"r²SCAN+rVV10": 0.5, "PBEsol": 0.4, "RPBE": 0.3}}, "change_in_the_step's_energy_at_this_coverage_meV_per_ang": {"r²SCAN+rVV10": -8, "PBEsol": -7, "RPBE": -6}, "clean_step_energy_from_thicker_slabs_meV_per_ang": {"r²SCAN+rVV10": 125, "PBEsol": 119, "RPBE": 84}, "sites": [{"site": 1, "place": "on the terrace, in an hcp hollow", "nearest_atoms": "3 Cu of the terrace at 1.72 to 1.73 Å", "above_the_terrace's_plane_ang": 0.93, "energy_relative_to_the_lowest_on_the_terrace_eV": {"r²SCAN+rVV10": 0.0, "PBEsol": 0.0, "RPBE": 0.0}, "neighbours_from_the_guest_ang": ["Cu 0.00 1.44 -0.95", "Cu -1.26 -0.72 -0.94", "Cu 1.26 -0.72 -0.94", "Cu 0.00 -0.01 -3.06", "Cu 0.00 -2.91 -0.94", "Cu 2.54 1.45 -0.99", "Cu -2.54 1.45 -0.99"]}, {"site": 2, "place": "on the terrace, in an fcc hollow", "nearest_atoms": "3 Cu of the terrace at 1.71 to 1.73 Å", "above_the_terrace's_plane_ang": 0.92, "energy_relative_to_the_lowest_on_the_terrace_eV": {"r²SCAN+rVV10": 0.0, "PBEsol": 0.0, "RPBE": 0.0}}, {"site": 3, "place": "on the terrace", "nearest_atoms": "2 Cu of the terrace at 1.65 Å", "above_the_terrace's_plane_ang": 1.05, "energy_relative_to_the_lowest_on_the_terrace_eV": {"r²SCAN+rVV10": 0.14, "PBEsol": 0.14, "RPBE": 0.13}}, {"site": 4, "place": "on the terrace", "nearest_atoms": "1 Cu of the terrace at 1.51 Å", "above_the_terrace's_plane_ang": 1.45, "energy_above_this_place's_lowest_in_the_relaxations_eV": {"PBEsol": 0.67}}, {"site": 5, "place": "at the step, in an fcc hollow", "nearest_atoms": "2 Cu of the edge at 1.72 Å and 1 Cu of the terrace at 1.77 Å", "beyond_the_edge_ang": -0.69, "above_the_edge_ang": 0.9, "energy_relative_to_the_lowest_on_the_terrace_eV": {"r²SCAN+rVV10": -0.06, "PBEsol": -0.05, "RPBE": -0.04}, "neighbours_from_the_guest_ang": ["Cu 1.26 0.60 -1.00", "Cu -1.26 0.60 -1.00", "Cu 0.00 -1.53 -0.90", "Cu 2.53 -1.55 -0.98", "Cu -2.53 -1.55 -0.98"]}, {"site": 6, "place": "at the step, in an hcp hollow", "nearest_atoms": "1 Cu of the edge at 1.73 Å and 2 Cu of the terrace at 1.74 Å", "beyond_the_edge_ang": -1.48, "above_the_edge_ang": 0.93, "energy_relative_to_the_lowest_on_the_terrace_eV": {"r²SCAN+rVV10": 0.0, "PBEsol": 0.0, "RPBE": 0.01}, "change_in_the_work_function_eV": {"PBEsol": 0.01}}, {"site": 7, "place": "at the step, in an fcc hollow", "nearest_atoms": "2 Cu of the terrace at 1.71 Å and 1 Cu of the foot at 1.75 Å", "beyond_the_edge_ang": 2.3, "above_the_edge_ang": -1.1, "energy_above_this_place's_lowest_in_the_relaxations_eV": {"PBEsol": 0.19}}, {"site": 8, "place": "at the step", "nearest_atoms": "2 Cu of the edge at 1.70 Å and 1 Cu of the foot at 1.78 Å", "beyond_the_edge_ang": 1.04, "above_the_edge_ang": -0.25, "energy_above_this_place's_lowest_in_the_relaxations_eV": {"PBEsol": 0.19}}, {"site": 9, "place": "at the step", "nearest_atoms": "2 Cu of the foot at 1.80 Å, 1 Cu of the terrace at 1.81 Å and 1 Cu of the edge at 1.83 Å", "beyond_the_edge_ang": 1.51, "above_the_edge_ang": -0.99, "energy_above_this_place's_lowest_in_the_relaxations_eV": {"PBEsol": 0.19}}], "clean_slab_in_PBEsol": {"work_function_eV": 4.75, "atom_of_the_terrace": {"neighbours_within_3.0_ang": 9, "filled_d_states'_centre_relative_to_the_Fermi_level_eV": -2.59}, "atom_of_the_foot": {"neighbours_within_3.0_ang": 11, "filled_d_states'_centre_relative_to_the_Fermi_level_eV": -2.82}, "atom_of_the_edge": {"neighbours_within_3.0_ang": 7, "filled_d_states'_centre_relative_to_the_Fermi_level_eV": -2.44}}, "bulk_lattices_ang": {"r²SCAN+rVV10": {"a": 3.571}, "PBEsol": {"a": 3.57}, "RPBE": {"a": 3.677}}, "run_times": ["r²SCAN+rVV10 fit of a bulk lattice, in VASP (1 atoms): 269 s on 16 vCPUs (AMD EPYC).", "PBEsol fit of a bulk lattice, in VASP (1 atoms): 50 s on 16 vCPUs (AMD EPYC).", "RPBE fit of a bulk lattice, in VASP (1 atoms): 55 s on 16 vCPUs (AMD EPYC).", "PBEsol relaxation of a slab, in VASP (27 atoms): 444 s on 16 vCPUs (AMD EPYC).", "PBEsol relaxation of a slab, in VASP, 10 runs (82 atoms): 656 to 2,154 s each on 32 vCPUs (AMD EPYC, Intel Xeon).", "PBEsol relaxation of a slab, in VASP, which ended unfinished, 2 runs (82 atoms): 1,255 to 1,700 s each on 32 vCPUs (AMD EPYC).", "PBEsol single point of a slab, in VASP, 6 runs (81 to 82 atoms): 1,095 to 2,008 s each on 32 vCPUs (AMD EPYC, Intel Xeon).", "r²SCAN+rVV10 single point of a slab, in VASP, 5 runs (82 atoms): 2,589 to 5,505 s each on 32 vCPUs (AMD EPYC, Intel Xeon).", "RPBE single point of a slab, in VASP, 5 runs (82 atoms): 1,305 to 2,492 s each on 32 vCPUs (AMD EPYC, Intel Xeon)."]}